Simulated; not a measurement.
{"series": "Thermal ALD from Co(acac)2 and Al(CH3)3", "what_changes": "the film or its face", "about": "These values are gathered from the members' own records, and the series may have further members that aren't given here. A pair of members is compared in the methods that have both. The methods disagree on it if two put it in opposite orders, each by more than any stated margin, and it's otherwise too close to tell if one is within that margin. Signs are counted likewise. A percentage is null where the mean size is within the margin. Agreement between methods doesn't show that they're right.", "quantities": [{"quantity": "the lowest temperature at which one dose of the precursor by itself leaves a C atom a nm² in broken ligands, in K", "methods_and_checks": ["Our own mean-field simulations of thermal ALD on one face of the film, every 25 °C from 50 to 650 °C, with rate constants from plane-wave DFT: rev-vdW-DF2's structures and vibrations, and each functional's single points. Doses are 10 Pa of the precursor for 2 s and 100 Pa of each co-reactant for 10 s. optB88-vdW is close kin to rev-vdW-DF2, and RPBE has no dispersion, which can give a molecule a false barrier to landing. The model has only the film's own surface and buries free carbon only where a quantity says so, so it can miss the decomposition that ends a real window. It assumes that by-products never return, so that an uphill cycle can run, that a dose of Si or B limits itself, and that just one layer of a compound film can react in a cycle, and mixes freely. It also assumes that H and a co-reactant's own species don't crowd the precursor's, though in DFT's layers they do. Many windows rest on that, so a note gives rev-vdW-DF2's value with shared crowding where it differs. Each cycle has its own list of steps, whose choice can change a carbon-bearing precursor's growth hundreds of times, and decide whether there is any. A full layer can jam, since a step's products need their whole size in it, which can give a false lack of growth. Growth can be very sensitive to those sizes: making one residue 7% smaller cut one cycle's a hundredfold, and giving fragments that differ only in H their own sizes, in place of one, moved some onsets by over 200 K, in several functionals alike. Growth counts as the film's where it's near its composition, the precursor doesn't go on depositing with its residues, and no one foreign solid stays favoured, with over one atom a nm² of its foreign elements on the face, through all the doses (in unlimited growth, the precursor's) of the last cycle, or of most of the last ones where they swing. One usually is after some dose, so a real film may be impure. Growth doesn't count as self-limited where a longer dose of the precursor, or of a co-reactant with Al or Zn, was found to raise the deposit steeply, to several layers. All four functionals put every checked deposition from a halide, a carbonyl or RuO4 too far uphill, by about half of its enthalpy's mean size, so a lack of growth, or etching, may be false even where they agree. This model missed our pass mark against published processes (70% of each outcome right, and temperatures within 50 K, better than guessing their median and 75% in order). So did an earlier version, whose cases guided its changes. It ran at its own doses, on flat faces, and is fitted to no case, but wasn't built blind to any. Growth counted, self-limited or not, at any temperature that the paper tried, unless one foreign solid stayed favoured. The figures are rev-vdW-DF2's. Its new cases are too few for a pass. Of 6 processes that grew the metal, it grew it in 3, but all of those are just old cases with one more dose. In 6 that grew an oxide or a nitride, it grew no metal, but nothing else either. For 7 precursors, its temperatures of decomposition were a mean 219 K from the published ones (42% of the absolute temperature; +162 K with its sign), or 120 K (23%; +40 K) if their carbon can become graphite, against 85 K for guessing their median. Many of the published ones are only upper bounds, and one is disputed. On the old cases, which are no test of the changes, it grew the metal in 19 of the 24 that did (RPBE in 4, and rev-vdW-DF2 in 2 if every adsorbate crowds every other), and wrongly in 3 of the 11 that didn't. It was off by 78 K (16%; +58 K) in 18 lowest reported temperatures of growth, against 47 K for guessing, and by 267 K (50%; +255 K) in 8 of decomposition, or 126 K (24%; +37 K) with graphite, against 86 K. Temperatures outside 50 to 650 °C count as those ends, and without graphite 9 of the 15 precursors didn't decompose below 650 °C. Most of the processes that grew the metal burn the ligands of Ru, Rh or Ir, and none confirms the model's growth from a chloride, or of a silicide or an aluminide. The model also missed our pass mark on published processes for Co, Cu, Ni, Pt, W and four nitrides, with no silicide or aluminide among them. They were listed beforehand, but the model was then changed after runs on closely related cycles, and a few weren't calculated. In rev-vdW-DF2 it grew the metal in 13 of 15 that did (7 if every adsorbate crowds every other, and 4 in RPBE), though two of those were only a Cu precursor's own decomposition. The count stayed at 13 until more of nitrogen's steps were added, which made it 14, but that came after these results had been seen, so the gain is no test. It grew the metal in just 2 of 12 more that had been set aside as poorer tests. It grew a conducting nitride in 2 of 10 that did, and only from 450 °C. Of 28 that gave an oxide, another nitride or nothing, it wrongly grew the conductor in 11 (4 with that crowding), and nothing in 14. With O₂ or O₃ as the only co-reactant, all 12 processes of Co, Cu, Ni and W really gave oxides, but it gave the metal in 7. It was off by a mean 122 K (23% of the absolute temperature; +89 K with its sign) in 11 lowest reported temperatures of growth, most of all on the nitrides, against 79 K for guessing their median. In 11 temperatures of decomposition, many only bounds and none on Cu or Ni, it was off by 264 K (51%; +264 K), or 135 K (26%; +84 K) with graphite, against 66 K. Those figures count as 650 °C the 2 that didn't grow below that, and the 7 that didn't decompose (1 with graphite)."], "members": [{"member": "Co(0001)", "note": "None up to 923 K in RPBE. Perhaps lower in rev-vdW-DF2, r²SCAN+rVV10 and optB88-vdW. With no Hubbard U, rev-vdW-DF2 forms CoO from its elements with a static energy of -1.58 eV, 32% less in size than r²SCAN+rVV10's -2.33, so it may miss an oxide. The precursor's carbon has no sink in the model's main runs, so any that stays shuts the face, and limits the growth by assumption. A lack of deposition by the precursor alone, or a window's upper end, is therefore no sign that it's stable. In the other limit, if its carbon can also become graphite with no barrier, which may be too easy, the precursor alone first goes on depositing at 150 °C in rev-vdW-DF2. Only bare C atoms and chains become graphite, so any other fragments can jam the face, and delay that by over 100 K. Each functional takes free Co(acac)2 at its own lowest spin, with 1 unpaired electron in rev-vdW-DF2, but 3 in r²SCAN+rVV10. On the face they all began from rev-vdW-DF2's spin, so one that favours another may bind it too weakly, by up to several tenths of an eV. Near or below the simulated amounts of C*, DFT's layers rebuild the face or react, so their saturation is unsure, and a real face may go on reacting.", "rev-vdW-DF2": 323.0, "r²SCAN+rVV10": 323.0, "optB88-vdW": 323.0}, {"member": "CoAl(110)", "note": "None up to 923 K in RPBE. Perhaps lower in rev-vdW-DF2, r²SCAN+rVV10 and optB88-vdW. The precursor's carbon has no sink in the model's main runs, so any that stays shuts the face, and limits the growth by assumption. A lack of deposition by the precursor alone, or a window's upper end, is therefore no sign that it's stable. In the other limit, if its carbon can also become graphite with no barrier, which may be too easy, the precursor alone first goes on depositing at 600 °C in rev-vdW-DF2. Only bare C atoms and chains become graphite, so any other fragments can jam the face, and delay that by over 100 K. Each functional takes free Co(acac)2 at its own lowest spin, with 1 unpaired electron in rev-vdW-DF2, but 3 in r²SCAN+rVV10. On the face they all began from rev-vdW-DF2's spin, so one that favours another may bind it too weakly, by up to several tenths of an eV.", "rev-vdW-DF2": 323.0, "r²SCAN+rVV10": 323.0, "optB88-vdW": 323.0}], "agreement": {"margin": 25.0, "all methods": {"on_each_member's_sign": {"agree": 2, "disagree": 0}, "on_each_pair's_order": {"agree": 0, "disagree": 0, "too_close_to_tell": 1}}, "r²SCAN+rVV10 against rev-vdW-DF2": {"on_each_member's_sign": {"agree": 2, "disagree": 0}, "on_each_pair's_order": {"agree": 0, "disagree": 0, "too_close_to_tell": 1}, "mean_difference": 0.0, "mean_absolute_difference_as_percent_of_the_mean_size": 0.0, "mean_absolute_difference_in_changes_between_members_as_percent_of_their_mean_size": null}, "optB88-vdW against rev-vdW-DF2": {"on_each_member's_sign": {"agree": 2, "disagree": 0}, "on_each_pair's_order": {"agree": 0, "disagree": 0, "too_close_to_tell": 1}, "mean_difference": 0.0, "mean_absolute_difference_as_percent_of_the_mean_size": 0.0, "mean_absolute_difference_in_changes_between_members_as_percent_of_their_mean_size": null}}}, {"quantity": "the lowest temperature at which the precursor by itself goes on depositing if its carbon can also become graphite with no barrier, in K", "methods_and_checks": ["Our own mean-field simulations of thermal ALD on one face of the film, every 25 °C from 50 to 650 °C, with rate constants from plane-wave DFT: rev-vdW-DF2's structures and vibrations, and each functional's single points. Doses are 10 Pa of the precursor for 2 s and 100 Pa of each co-reactant for 10 s. optB88-vdW is close kin to rev-vdW-DF2, and RPBE has no dispersion, which can give a molecule a false barrier to landing. The model has only the film's own surface and buries free carbon only where a quantity says so, so it can miss the decomposition that ends a real window. It assumes that by-products never return, so that an uphill cycle can run, that a dose of Si or B limits itself, and that just one layer of a compound film can react in a cycle, and mixes freely. It also assumes that H and a co-reactant's own species don't crowd the precursor's, though in DFT's layers they do. Many windows rest on that, so a note gives rev-vdW-DF2's value with shared crowding where it differs. Each cycle has its own list of steps, whose choice can change a carbon-bearing precursor's growth hundreds of times, and decide whether there is any. A full layer can jam, since a step's products need their whole size in it, which can give a false lack of growth. Growth can be very sensitive to those sizes: making one residue 7% smaller cut one cycle's a hundredfold, and giving fragments that differ only in H their own sizes, in place of one, moved some onsets by over 200 K, in several functionals alike. Growth counts as the film's where it's near its composition, the precursor doesn't go on depositing with its residues, and no one foreign solid stays favoured, with over one atom a nm² of its foreign elements on the face, through all the doses (in unlimited growth, the precursor's) of the last cycle, or of most of the last ones where they swing. One usually is after some dose, so a real film may be impure. Growth doesn't count as self-limited where a longer dose of the precursor, or of a co-reactant with Al or Zn, was found to raise the deposit steeply, to several layers. All four functionals put every checked deposition from a halide, a carbonyl or RuO4 too far uphill, by about half of its enthalpy's mean size, so a lack of growth, or etching, may be false even where they agree. This model missed our pass mark against published processes (70% of each outcome right, and temperatures within 50 K, better than guessing their median and 75% in order). So did an earlier version, whose cases guided its changes. It ran at its own doses, on flat faces, and is fitted to no case, but wasn't built blind to any. Growth counted, self-limited or not, at any temperature that the paper tried, unless one foreign solid stayed favoured. The figures are rev-vdW-DF2's. Its new cases are too few for a pass. Of 6 processes that grew the metal, it grew it in 3, but all of those are just old cases with one more dose. In 6 that grew an oxide or a nitride, it grew no metal, but nothing else either. For 7 precursors, its temperatures of decomposition were a mean 219 K from the published ones (42% of the absolute temperature; +162 K with its sign), or 120 K (23%; +40 K) if their carbon can become graphite, against 85 K for guessing their median. Many of the published ones are only upper bounds, and one is disputed. On the old cases, which are no test of the changes, it grew the metal in 19 of the 24 that did (RPBE in 4, and rev-vdW-DF2 in 2 if every adsorbate crowds every other), and wrongly in 3 of the 11 that didn't. It was off by 78 K (16%; +58 K) in 18 lowest reported temperatures of growth, against 47 K for guessing, and by 267 K (50%; +255 K) in 8 of decomposition, or 126 K (24%; +37 K) with graphite, against 86 K. Temperatures outside 50 to 650 °C count as those ends, and without graphite 9 of the 15 precursors didn't decompose below 650 °C. Most of the processes that grew the metal burn the ligands of Ru, Rh or Ir, and none confirms the model's growth from a chloride, or of a silicide or an aluminide. The model also missed our pass mark on published processes for Co, Cu, Ni, Pt, W and four nitrides, with no silicide or aluminide among them. They were listed beforehand, but the model was then changed after runs on closely related cycles, and a few weren't calculated. In rev-vdW-DF2 it grew the metal in 13 of 15 that did (7 if every adsorbate crowds every other, and 4 in RPBE), though two of those were only a Cu precursor's own decomposition. The count stayed at 13 until more of nitrogen's steps were added, which made it 14, but that came after these results had been seen, so the gain is no test. It grew the metal in just 2 of 12 more that had been set aside as poorer tests. It grew a conducting nitride in 2 of 10 that did, and only from 450 °C. Of 28 that gave an oxide, another nitride or nothing, it wrongly grew the conductor in 11 (4 with that crowding), and nothing in 14. With O₂ or O₃ as the only co-reactant, all 12 processes of Co, Cu, Ni and W really gave oxides, but it gave the metal in 7. It was off by a mean 122 K (23% of the absolute temperature; +89 K with its sign) in 11 lowest reported temperatures of growth, most of all on the nitrides, against 79 K for guessing their median. In 11 temperatures of decomposition, many only bounds and none on Cu or Ni, it was off by 264 K (51%; +264 K), or 135 K (26%; +84 K) with graphite, against 66 K. Those figures count as 650 °C the 2 that didn't grow below that, and the 7 that didn't decompose (1 with graphite)."], "members": [{"member": "Co(0001)", "note": "No temperature can be given in RPBE. With no Hubbard U, rev-vdW-DF2 forms CoO from its elements with a static energy of -1.58 eV, 32% less in size than r²SCAN+rVV10's -2.33, so it may miss an oxide. The precursor's carbon has no sink in the model's main runs, so any that stays shuts the face, and limits the growth by assumption. A lack of deposition by the precursor alone, or a window's upper end, is therefore no sign that it's stable. In the other limit, if its carbon can also become graphite with no barrier, which may be too easy, the precursor alone first goes on depositing at 150 °C in rev-vdW-DF2. Only bare C atoms and chains become graphite, so any other fragments can jam the face, and delay that by over 100 K. Each functional takes free Co(acac)2 at its own lowest spin, with 1 unpaired electron in rev-vdW-DF2, but 3 in r²SCAN+rVV10. On the face they all began from rev-vdW-DF2's spin, so one that favours another may bind it too weakly, by up to several tenths of an eV. Near or below the simulated amounts of C*, DFT's layers rebuild the face or react, so their saturation is unsure, and a real face may go on reacting.", "rev-vdW-DF2": 423.0, "r²SCAN+rVV10": 473.0, "optB88-vdW": 423.0}, {"member": "CoAl(110)", "note": "No temperature can be given in r²SCAN+rVV10 and RPBE. The precursor's carbon has no sink in the model's main runs, so any that stays shuts the face, and limits the growth by assumption. A lack of deposition by the precursor alone, or a window's upper end, is therefore no sign that it's stable. In the other limit, if its carbon can also become graphite with no barrier, which may be too easy, the precursor alone first goes on depositing at 600 °C in rev-vdW-DF2. Only bare C atoms and chains become graphite, so any other fragments can jam the face, and delay that by over 100 K. Each functional takes free Co(acac)2 at its own lowest spin, with 1 unpaired electron in rev-vdW-DF2, but 3 in r²SCAN+rVV10. On the face they all began from rev-vdW-DF2's spin, so one that favours another may bind it too weakly, by up to several tenths of an eV.", "rev-vdW-DF2": 873.0, "optB88-vdW": 923.0}], "agreement": {"margin": 25.0, "all methods": {"on_each_member's_sign": {"agree": 2, "disagree": 0}, "on_each_pair's_order": {"agree": 1, "disagree": 0}}, "optB88-vdW against rev-vdW-DF2": {"on_each_member's_sign": {"agree": 2, "disagree": 0}, "on_each_pair's_order": {"agree": 1, "disagree": 0}, "mean_difference": 25.0, "mean_absolute_difference_as_percent_of_the_mean_size": 3.9, "mean_absolute_difference_in_changes_between_members_as_percent_of_their_mean_size": 11.1}}}, {"quantity": "the width of the film's window of self-limited growth up to 400 °C, in K (25 for each temperature in it)", "methods_and_checks": ["Our own mean-field simulations of thermal ALD on one face of the film, every 25 °C from 50 to 650 °C, with rate constants from plane-wave DFT: rev-vdW-DF2's structures and vibrations, and each functional's single points. Doses are 10 Pa of the precursor for 2 s and 100 Pa of each co-reactant for 10 s. optB88-vdW is close kin to rev-vdW-DF2, and RPBE has no dispersion, which can give a molecule a false barrier to landing. The model has only the film's own surface and buries free carbon only where a quantity says so, so it can miss the decomposition that ends a real window. It assumes that by-products never return, so that an uphill cycle can run, that a dose of Si or B limits itself, and that just one layer of a compound film can react in a cycle, and mixes freely. It also assumes that H and a co-reactant's own species don't crowd the precursor's, though in DFT's layers they do. Many windows rest on that, so a note gives rev-vdW-DF2's value with shared crowding where it differs. Each cycle has its own list of steps, whose choice can change a carbon-bearing precursor's growth hundreds of times, and decide whether there is any. A full layer can jam, since a step's products need their whole size in it, which can give a false lack of growth. Growth can be very sensitive to those sizes: making one residue 7% smaller cut one cycle's a hundredfold, and giving fragments that differ only in H their own sizes, in place of one, moved some onsets by over 200 K, in several functionals alike. Growth counts as the film's where it's near its composition, the precursor doesn't go on depositing with its residues, and no one foreign solid stays favoured, with over one atom a nm² of its foreign elements on the face, through all the doses (in unlimited growth, the precursor's) of the last cycle, or of most of the last ones where they swing. One usually is after some dose, so a real film may be impure. Growth doesn't count as self-limited where a longer dose of the precursor, or of a co-reactant with Al or Zn, was found to raise the deposit steeply, to several layers. All four functionals put every checked deposition from a halide, a carbonyl or RuO4 too far uphill, by about half of its enthalpy's mean size, so a lack of growth, or etching, may be false even where they agree. This model missed our pass mark against published processes (70% of each outcome right, and temperatures within 50 K, better than guessing their median and 75% in order). So did an earlier version, whose cases guided its changes. It ran at its own doses, on flat faces, and is fitted to no case, but wasn't built blind to any. Growth counted, self-limited or not, at any temperature that the paper tried, unless one foreign solid stayed favoured. The figures are rev-vdW-DF2's. Its new cases are too few for a pass. Of 6 processes that grew the metal, it grew it in 3, but all of those are just old cases with one more dose. In 6 that grew an oxide or a nitride, it grew no metal, but nothing else either. For 7 precursors, its temperatures of decomposition were a mean 219 K from the published ones (42% of the absolute temperature; +162 K with its sign), or 120 K (23%; +40 K) if their carbon can become graphite, against 85 K for guessing their median. Many of the published ones are only upper bounds, and one is disputed. On the old cases, which are no test of the changes, it grew the metal in 19 of the 24 that did (RPBE in 4, and rev-vdW-DF2 in 2 if every adsorbate crowds every other), and wrongly in 3 of the 11 that didn't. It was off by 78 K (16%; +58 K) in 18 lowest reported temperatures of growth, against 47 K for guessing, and by 267 K (50%; +255 K) in 8 of decomposition, or 126 K (24%; +37 K) with graphite, against 86 K. Temperatures outside 50 to 650 °C count as those ends, and without graphite 9 of the 15 precursors didn't decompose below 650 °C. Most of the processes that grew the metal burn the ligands of Ru, Rh or Ir, and none confirms the model's growth from a chloride, or of a silicide or an aluminide. The model also missed our pass mark on published processes for Co, Cu, Ni, Pt, W and four nitrides, with no silicide or aluminide among them. They were listed beforehand, but the model was then changed after runs on closely related cycles, and a few weren't calculated. In rev-vdW-DF2 it grew the metal in 13 of 15 that did (7 if every adsorbate crowds every other, and 4 in RPBE), though two of those were only a Cu precursor's own decomposition. The count stayed at 13 until more of nitrogen's steps were added, which made it 14, but that came after these results had been seen, so the gain is no test. It grew the metal in just 2 of 12 more that had been set aside as poorer tests. It grew a conducting nitride in 2 of 10 that did, and only from 450 °C. Of 28 that gave an oxide, another nitride or nothing, it wrongly grew the conductor in 11 (4 with that crowding), and nothing in 14. With O₂ or O₃ as the only co-reactant, all 12 processes of Co, Cu, Ni and W really gave oxides, but it gave the metal in 7. It was off by a mean 122 K (23% of the absolute temperature; +89 K with its sign) in 11 lowest reported temperatures of growth, most of all on the nitrides, against 79 K for guessing their median. In 11 temperatures of decomposition, many only bounds and none on Cu or Ni, it was off by 264 K (51%; +264 K), or 135 K (26%; +84 K) with graphite, against 66 K. Those figures count as 650 °C the 2 that didn't grow below that, and the 7 that didn't decompose (1 with graphite)."], "members": [{"member": "Co(0001)", "note": "With no Hubbard U, rev-vdW-DF2 forms CoO from its elements with a static energy of -1.58 eV, 32% less in size than r²SCAN+rVV10's -2.33, so it may miss an oxide. The precursor's carbon has no sink in the model's main runs, so any that stays shuts the face, and limits the growth by assumption. A lack of deposition by the precursor alone, or a window's upper end, is therefore no sign that it's stable. In the other limit, if its carbon can also become graphite with no barrier, which may be too easy, the precursor alone first goes on depositing at 150 °C in rev-vdW-DF2. Only bare C atoms and chains become graphite, so any other fragments can jam the face, and delay that by over 100 K. Each functional takes free Co(acac)2 at its own lowest spin, with 1 unpaired electron in rev-vdW-DF2, but 3 in r²SCAN+rVV10. On the face they all began from rev-vdW-DF2's spin, so one that favours another may bind it too weakly, by up to several tenths of an eV. Near or below the simulated amounts of C*, DFT's layers rebuild the face or react, so their saturation is unsure, and a real face may go on reacting.", "rev-vdW-DF2": 0.0, "r²SCAN+rVV10": 0.0, "optB88-vdW": 0.0, "RPBE": 0.0}, {"member": "CoAl(110)", "note": "The precursor's carbon has no sink in the model's main runs, so any that stays shuts the face, and limits the growth by assumption. A lack of deposition by the precursor alone, or a window's upper end, is therefore no sign that it's stable. In the other limit, if its carbon can also become graphite with no barrier, which may be too easy, the precursor alone first goes on depositing at 600 °C in rev-vdW-DF2. Only bare C atoms and chains become graphite, so any other fragments can jam the face, and delay that by over 100 K. Each functional takes free Co(acac)2 at its own lowest spin, with 1 unpaired electron in rev-vdW-DF2, but 3 in r²SCAN+rVV10. On the face they all began from rev-vdW-DF2's spin, so one that favours another may bind it too weakly, by up to several tenths of an eV.", "rev-vdW-DF2": 0.0, "r²SCAN+rVV10": 0.0, "optB88-vdW": 0.0, "RPBE": 0.0}], "agreement": {"margin": 25.0, "all methods but RPBE": {"on_each_member's_sign": {"agree": 0, "disagree": 0, "too_close_to_tell": 2}, "on_each_pair's_order": {"agree": 0, "disagree": 0, "too_close_to_tell": 1}}, "all methods": {"on_each_member's_sign": {"agree": 0, "disagree": 0, "too_close_to_tell": 2}, "on_each_pair's_order": {"agree": 0, "disagree": 0, "too_close_to_tell": 1}}, "r²SCAN+rVV10 against rev-vdW-DF2": {"on_each_member's_sign": {"agree": 0, "disagree": 0, "too_close_to_tell": 2}, "on_each_pair's_order": {"agree": 0, "disagree": 0, "too_close_to_tell": 1}, "mean_difference": 0.0, "mean_absolute_difference_as_percent_of_the_mean_size": null, "mean_absolute_difference_in_changes_between_members_as_percent_of_their_mean_size": null}, "optB88-vdW against rev-vdW-DF2": {"on_each_member's_sign": {"agree": 0, "disagree": 0, "too_close_to_tell": 2}, "on_each_pair's_order": {"agree": 0, "disagree": 0, "too_close_to_tell": 1}, "mean_difference": 0.0, "mean_absolute_difference_as_percent_of_the_mean_size": null, "mean_absolute_difference_in_changes_between_members_as_percent_of_their_mean_size": null}, "RPBE against rev-vdW-DF2": {"on_each_member's_sign": {"agree": 0, "disagree": 0, "too_close_to_tell": 2}, "on_each_pair's_order": {"agree": 0, "disagree": 0, "too_close_to_tell": 1}, "mean_difference": 0.0, "mean_absolute_difference_as_percent_of_the_mean_size": null, "mean_absolute_difference_in_changes_between_members_as_percent_of_their_mean_size": null}}}]}